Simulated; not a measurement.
{"material": "amorphous Si₅₀Mg₂₈Sc₂₂ oxynitride with 17% N", "family": "silicate, aluminate and oxynitride glasses", "design": {"Al": 0, "Mg": 28, "Sr": 0, "La": 0, "Y": 0, "Sc": 22, "Ta": 0, "Ti": 0, "nitrogen": 17}, "nominal_atomic_percent": {"Si": 20.13, "Mg": 11.27, "Sc": 8.86, "O": 49.58, "N": 10.16}, "method": "One small cell of this glass, which a learned potential quenched from the melt. r²SCAN in the DFT code relaxed the atoms without spin, in a cell whose volume the potential had set, and HSE06 was run on the result. A gap lies between a cell's highest filled and lowest empty levels at Γ, so tail and defect states count. The formation energy is from the elements' crystals and O₂ and N₂ molecules, with no correction. The quench is many orders of magnitude faster than any real melt's, and the glass has no hydrogen or pores, so a deposited film may be denser or lighter. This composition may crystallise, unmix or lose nitrogen when it is really melted.", "check_against_measurements": "None of these values has been checked against measurements.", "atoms_in_the_cell": {"Mg": 9, "N": 9, "O": 40, "Sc": 7, "Si": 17}, "shows_crystalline_order": false, "formation_energy_ev_per_atom": -2.723, "r2scan_gap_ev": 3.586, "hse06_gap_ev": 4.804, "relaxation": {"converged": true, "steps": 7, "energy_change_ev": -0.117, "largest_force_left_ev_per_angstrom": 0.067}, "structure_from_the_learned_potential": {"cubic_cell_side_angstrom": 10.066, "positions_angstrom": {"Mg": [[9.546, 4.761, 2.074], [7.551, 4.812, 8.874], [5.114, 3.959, 6.919], [9.521, 8.199, 3.639], [6.281, 9.676, 7.728], [6.787, 6.96, 6.381], [1.23, 0.133, 4.435], [2.237, 8.209, 1.885], [8.075, 2.379, 5.955]], "N": [[1.363, 2.129, 4.863], [4.737, 10.006, 6.257], [4.566, 5.404, 2.58], [9.574, 2.813, 2.743], [4.962, 9.403, 9.594], [5.099, 1.559, 3.971], [4.262, 6.592, 10.015], [8.748, 5.83, 0.193], [1.14, 4.713, 3.415]], "O": [[7.675, 8.751, 6.642], [4.555, 0.843, 1.465], [0.003, 1.336, 9.561], [0.949, 4.602, 0.611], [7.99, 5.613, 7.131], [6.201, 2.216, 6.468], [3.318, 4.076, 10.058], [9.926, 9.097, 5.356], [2.28, 9.648, 0.568], [7.899, 1.217, 4.305], [2.105, 0.545, 6.849], [5.678, 4.396, 8.832], [5.624, 7.582, 7.817], [3.641, 5.301, 7.676], [4.127, 7.974, 2.28], [5.472, 4.593, 5.174], [8.531, 3.133, 8.247], [2.789, 8.356, 5.611], [10.013, 8.826, 8.076], [8.982, 0.922, 7.073], [0.855, 5.878, 8.347], [2.959, 0.011, 3.442], [6.46, 7.206, 1.256], [2.857, 2.533, 2.386], [0.801, 6.104, 5.729], [1.326, 7.446, 3.438], [3.692, 2.53, 6.247], [6.287, 9.368, 3.144], [0.963, 7.354, 0.512], [9.35, 3.711, 5.291], [3.134, 5.898, 4.844], [3.173, 1.534, 9.271], [1.4, 3.124, 7.485], [7.459, 0.674, 9.179], [3.123, 8.336, 8.06], [8.454, 8.611, 0.74], [9.824, 10.066, 2.818], [8.687, 6.701, 2.687], [5.483, 7.085, 4.737], [7.399, 1.239, 2.0]], "Sc": [[9.727, 4.807, 6.945], [0.284, 9.274, 9.934], [4.525, 8.761, 4.205], [6.63, 9.686, 0.825], [2.753, 4.402, 1.954], [1.701, 2.802, 9.45], [2.35, 6.62, 6.941]], "Si": [[1.567, 6.074, 4.277], [3.677, 0.328, 0.121], [0.386, 5.976, 9.905], [4.246, 5.069, 9.191], [4.536, 7.914, 8.929], [4.898, 6.728, 1.578], [2.063, 2.149, 6.358], [6.55, 0.851, 3.422], [3.219, 9.418, 6.748], [4.936, 1.55, 5.729], [8.895, 1.337, 2.859], [3.757, 1.31, 2.845], [8.116, 7.056, 1.203], [9.185, 9.317, 6.767], [0.405, 3.291, 4.121], [8.729, 1.555, 8.626], [4.729, 5.67, 4.288]]}}, "structure_relaxed_by_dft": {"cubic_cell_side_angstrom": 10.066, "positions_angstrom": {"Mg": [[9.525, 4.779, 2.081], [7.533, 4.799, 8.863], [5.087, 3.95, 6.921], [9.528, 8.2, 3.629], [6.29, 9.666, 7.72], [6.775, 6.984, 6.392], [1.251, 0.12, 4.426], [2.246, 8.148, 1.853], [8.085, 2.391, 5.953]], "N": [[1.309, 2.098, 4.873], [4.743, 9.997, 6.265], [4.513, 5.426, 2.603], [9.582, 2.823, 2.721], [4.963, 9.419, 9.61], [5.145, 1.549, 3.993], [4.235, 6.603, 10.038], [8.713, 5.819, 0.185], [1.148, 4.723, 3.425]], "O": [[7.684, 8.768, 6.616], [4.543, 0.857, 1.488], [0.01, 1.316, 9.538], [0.93, 4.6, 0.6], [7.944, 5.597, 7.111], [6.216, 2.208, 6.493], [3.301, 4.068, 10.047], [9.941, 9.106, 5.339], [2.286, 9.622, 0.591], [7.936, 1.223, 4.303], [2.112, 0.523, 6.818], [5.652, 4.418, 8.824], [5.693, 7.597, 7.888], [3.623, 5.334, 7.686], [4.137, 8.007, 2.298], [5.447, 4.574, 5.179], [8.543, 3.138, 8.239], [2.799, 8.33, 5.63], [10.006, 8.815, 8.049], [8.993, 0.93, 7.056], [0.807, 5.865, 8.333], [2.993, 0.043, 3.49], [6.45, 7.21, 1.268], [2.892, 2.56, 2.47], [0.765, 6.158, 5.719], [1.34, 7.45, 3.431], [3.697, 2.507, 6.226], [6.332, 9.351, 3.173], [0.935, 7.341, 0.492], [9.347, 3.736, 5.268], [3.114, 5.884, 4.894], [3.151, 1.517, 9.285], [1.42, 3.099, 7.48], [7.476, 0.669, 9.154], [3.148, 8.332, 8.067], [8.447, 8.605, 0.702], [9.838, 10.063, 2.806], [8.688, 6.715, 2.671], [5.456, 7.084, 4.751], [7.43, 1.217, 1.999]], "Sc": [[9.682, 4.849, 6.891], [0.298, 9.258, 9.892], [4.547, 8.772, 4.201], [6.682, 9.701, 0.784], [2.743, 4.383, 1.948], [1.685, 2.801, 9.42], [2.303, 6.639, 6.96]], "Si": [[1.567, 6.086, 4.287], [3.672, 0.328, 0.154], [0.349, 5.958, 9.894], [4.222, 5.078, 9.196], [4.555, 7.917, 8.949], [4.885, 6.741, 1.598], [2.062, 2.125, 6.341], [6.589, 0.84, 3.433], [3.229, 9.407, 6.746], [4.958, 1.537, 5.745], [8.931, 1.338, 2.851], [3.792, 1.326, 2.885], [8.104, 7.051, 1.196], [9.189, 9.333, 6.738], [0.41, 3.297, 4.104], [8.749, 1.56, 8.602], [4.705, 5.664, 4.317]]}}, "run_times": ["a learned potential's quench at 7 K/ps in LAMMPS, 4 melts to a run, 4 runs (400 atoms): 4,741 to 4,844 s each on 4 vCPUs (AMD EPYC).", "a learned potential's quench of 6 small cells in LAMMPS (82 atoms): 257 s on 4 vCPUs (AMD EPYC).", "r²SCAN relaxation, 6 runs (77 to 82 atoms): 22 to 38 s each on 16 vCPUs (AMD EPYC).", "r²SCAN single point, 6 runs (77 to 82 atoms): 5 to 7 s each on 16 vCPUs (AMD EPYC).", "HSE06 single point, 6 runs (77 to 82 atoms): 29 to 131 s each on 16 vCPUs (AMD EPYC, Intel Xeon)."]}